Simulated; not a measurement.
{"material": "P4/mbm Nb₃Si₂(110) on Pnma Sb₂S₃(100)", "family": "metals on semiconductors and insulators", "design": {"substrate": "Sb2S3", "film": "Nb3Si2", "fit": 1}, "method": "One abrupt interface between two stoichiometric slabs in vacuum, at 0 K, with the film strained to the substrate. Indices are on the axes of each space group's standard setting. Each crystal was relaxed beforehand in r²SCAN+rVV10 in VASP. The learned potential PET-MAD ranked its faces and endings, and with D3 chose the arrangement, and but for magnetic metals and some other magnets set the film's thinning and inner displacements and each slab's far face, which DFT holds as they are. r²SCAN+rVV10 in our DFT code (PAW, 480 eV, dipole correction) relaxed up to 6 Å on each side of the interface, and the same atoms of each slab alone, for up to three pairs of endings. The values are those of the pair with the highest work of separation less the cost of its two cuts, which is the potential's less what the bare slabs gain in DFT. Band edges are those of the unstrained bulk crystals in HSE06, plus any spin–orbit shift from r²SCAN in VASP, lined up by the atoms' potentials in each slab's middle, and followed to the interface along any field there.", "check_against_measurements": {"summary": "The barriers were compared with published measurements on 249 pairs, whatever face was measured and with a pair's two barriers related by its measured gap, and were 0.45 eV off for electrons and 0.53 for holes (root mean square), with the largest misses on wide gaps. Their differences between two substrates under one metal beat predicting none, though for electrons only narrowly without the gaps of over 5 eV, but those between two metals on one substrate didn't: they were 0.44 eV off against 0.38, though 70% of those measured at 0.2 eV or more had the right sign. The works were compared with those of 62 pairs, mostly from liquid drops on ceramics or glass and then raised by 28% (the median by which the solid metals' calculated surface energies exceed their liquids' measured surface tensions), and were 0.76 J/m² too high on average, most of all on nitrides, SiC and diamond, and their differences were worse than predicting none (1.04 against 0.54 J/m²). The dipole is unchecked. Where two metals' barriers were calculated to differ by 0.65 eV or more, the measured difference was typically a third of that, so a ranking of metals is the calculation's, and may not hold in real contacts. The 25 electron barriers that were calculated at 0.6 eV or less, with 1.5 eV or more for holes, were 0.5 eV too low on average. About a fifth of the library was added after this comparison: most of its magnets, ordered alloys and semimetals, every crystal of over 24 atoms, and those with Pr, Nd or a noble gas. Eleven electron barriers with those metals, seven of them Cr's, were then 0.77 eV off, or 0.43 without Cr on BN, which was 2.2 eV too low. Three more were stopped unfinished.", "properties": {"electron barrier": {"bar": "missed, with an error in a change of substrate of 0.63 eV, against a bar of 0.40 and 1.31 for predicting no change", "least_change_taken_as_resolved": "0.65 eV"}, "hole barrier": {"bar": "missed, with an error in a change of substrate of 0.80 eV, against a bar of 0.40 and 1.71 for predicting no change", "least_change_taken_as_resolved": "0.8 eV"}}, "failed": {"a barrier's change between two metals on one substrate": "an error of 0.44 eV, against a bar of 0.40 and 0.38 for predicting no change", "work of separation": "an error in a change of 1.04 J/m², against a bar of 0.45 and 0.54 for predicting no change"}}, "known_limit": "Against measurements of liquid metals on crystals with a gap, this method's works of separation did worse than predicting no change. They are those of ideal, clean faces, and can be many times the measured ones, above all on diamond, SiC and nitrides.", "warnings": ["Nothing tests how far the two crystals would react in time, or whether this interface could be grown. Other faces, endings or oxygen contents can give very different values."], "caution": "Some of these results are doubtful; see the notes after them.", "substrate": {"formula": "Sb2S3", "space_group": "Pnma", "lattice_lengths_A": [11.443, 3.839, 11.22], "face": "(100)", "cells_in_the_ending": 1, "outer_planes_before_relaxing": "S, SbS at 0.8 Å, SbS at 1.9 Å, SbS at 2.8 Å", "on_the_relaxed_bare_face": "each element's outermost atom lies at a depth of 0.0 Å for S and 0.7 Å for Sb", "hse06_gap_eV": 1.78, "r2scan_rvv10_gap_without_spin_orbit_coupling_eV": 1.47, "spin_orbit_coupling_included": true, "bare_ionisation_energy_eV": 5.78, "bare_electron_affinity_eV": 4.0}, "film": {"formula": "Nb3Si2", "space_group": "P4/mbm", "lattice_lengths_A": [6.72, 6.72, 3.497], "face": "(110)", "cells_in_the_ending": 1, "outer_planes_before_relaxing": "Si, Nb at 0.4 Å, Nb₂ at 1.2 Å, Nb at 1.9 Å", "on_the_relaxed_bare_face": "each element's outermost atom lies at a depth of 0.0 Å for Si and 0.6 Å for Nb", "note": "The lattice lengths are the unstrained crystal's, and the bare levels the strained film's.", "bare_work_function_eV": 4.65}, "fit": "4 cells of Nb₃Si₂(110) on 3 of Sb₂S₃(100), with [1-1-2] along [010], in 129.2 Å² and 240 atoms; the film is strained by +0.7% and −3.5% in the plane and +1.2% along its normal", "values": {"electron_barrier_eV": 0.77, "hole_barrier_eV": 1.01, "work_of_separation_J_per_m2": 2.49, "shortest_distance_across_A": 2.1, "interface_dipole_eV": -0.12}, "standard_errors": {}, "definitions": {"electron_barrier_eV": "The substrate's conduction edge less the Fermi level.", "hole_barrier_eV": "The Fermi level less the substrate's valence edge.", "work_of_separation_J_per_m2": "The energy to part the interface into two relaxed slabs, with the film still strained.", "shortest_distance_across_A": "The shortest distance between an atom of the substrate and one of the film.", "interface_dipole_eV": "How far joining raises the film's levels against the substrate's, from where a common vacuum level puts them."}, "search": ["the learned potential PET-MAD, with D3's dispersion, relaxed 32 placings of 3 pairs of endings, and has a work of separation of 2.58 J/m² for this one", "Sb₂S₃ ends, before relaxing and in one cell of its face, in S, SbS at 0.8 Å, SbS at 1.9 Å, SbS at 2.8 Å", "Nb₃Si₂ ends, before relaxing and in one cell of its face, in Si, Nb at 0.4 Å, Nb₂ at 1.2 Å, Nb at 1.9 Å"], "other_endings": ["in the same DFT with Nb₃Si₂ ending in Nb₂Si₂, Si at 1.2 Å, Nb at 1.6 Å, Nb₂ at 2.4 Å, which ranks 1.43 J/m² behind: electron barrier 0.69 eV, hole barrier 1.10 eV, dipole −0.23 eV and work of separation 1.04 J/m², with a bare work function of 4.46 eV for Nb₃Si₂ and Si–S nearest across (its joined cell's furthest atom, of S, moved 3.62 Å; less sure, for a rearranged joined cell and the start of a reaction or of mixing)"], "bonding": "shortest distance across 2.10 Å (Si–S, the film's atom first); contacts within 1.17 times their covalent radii and 0.7 Å of both atoms' shortest: Si–S 1.5 per nm² at 2.10–2.13 Å, Nb–S 10.8 per nm² at 2.40–2.71 Å, Si–Sb 2.3 per nm² at 2.61–2.83 Å, Nb–Sb 6.2 per nm² at 2.67–3.28 Å", "structure": {"cell_A": [[-11.517, 0.0, 0.0], [-3.839, -11.22, 0.0], [0.0, 0.0, 50.4]], "symbols": "S Sb S S Sb Sb S S Sb S S Sb S S Sb Sb S S Sb S S Sb S S Sb Sb S S Sb S S Sb S S Sb Sb S S Sb S S Sb S S Sb Sb S S Sb S S Sb S S Sb Sb S S Sb S S Sb S S Sb Sb S S Sb S S Sb S S Sb Sb S S Sb S S Sb S S Sb Sb S S Sb S S Sb S S Sb Sb S S Sb S S Sb S S Sb Sb S S Sb S S Sb S S Sb Sb S S Sb S Nb Nb Si Si Si Nb Nb Nb Nb Si Nb Nb Si Si Si Nb Nb Nb Nb Si Nb Nb Si Si Si Nb Nb Nb Nb Si Nb Nb Si Si Si Nb Nb Nb Nb Si Nb Nb Si Si Si Nb Nb Nb Nb Si Nb Nb Si Si Si Nb Nb Nb Nb Si Nb Nb Si Si Si Nb Nb Nb Nb Si Nb Nb Si Si Si Nb Nb Nb Nb Si Nb Nb Si Si Si Nb Nb Nb Nb Si Nb Nb Si Si Si Nb Nb Nb Nb Si Nb Nb Si Si Si Nb Nb Nb Nb Si Nb Nb Si Si Si Nb Nb Nb Nb Si", "substrate_atoms": 120, "positions_from_the_learned_potential_A": [[-10.57, -9.14, 7.02], [-8.65, -10.79, 7.71], [-8.65, -6.27, 7.76], [-10.56, -1.45, 8.84], [-10.56, -7.39, 8.95], [-8.64, -3.62, 9.7], [-8.64, -9.91, 9.98], [-10.56, -4.97, 10.73], [-10.57, -0.42, 11.07], [-8.64, -2.2, 11.75], [-10.56, -7.75, 12.75], [-8.64, -6.0, 13.4], [-8.64, -10.54, 13.67], [-10.56, -4.24, 14.52], [-10.56, -9.27, 14.77], [-8.64, -1.95, 15.42], [-8.64, -6.98, 15.67], [-10.56, -0.68, 16.52], [-10.56, -5.22, 16.79], [-8.64, -3.47, 17.44], [-10.56, -9.08, 18.47], [-8.64, -10.83, 19.12], [-8.64, -6.29, 19.4], [-10.56, -1.37, 20.24], [-10.56, -7.56, 20.49], [-8.64, -3.66, 21.15], [-8.64, -9.85, 21.39], [-10.56, -4.93, 22.24], [-10.56, -0.39, 22.51], [-8.64, -2.14, 23.16], [-10.58, -8.25, 24.04], [-8.76, -6.62, 24.52], [-8.67, -11.02, 25.67], [-10.46, -4.23, 26.41], [-10.86, -9.05, 26.39], [-8.83, -0.99, 26.66], [-8.9, -7.41, 26.88], [-13.59, -10.74, 28.61], [-10.88, -5.11, 28.67], [-8.17, -2.8, 28.85], [-6.73, -9.14, 7.02], [-4.81, -10.79, 7.71], [-4.81, -6.27, 7.76], [-6.72, -1.45, 8.84], [-6.73, -7.39, 8.95], [-4.8, -3.62, 9.7], [-4.8, -9.91, 9.98], [-6.72, -4.97, 10.73], [-6.73, -0.42, 11.07], [-4.8, -2.2, 11.75], [-6.72, -7.75, 12.75], [-4.8, -6.0, 13.4], [-4.8, -10.54, 13.67], [-6.72, -4.24, 14.52], [-6.72, -9.27, 14.77], [-4.8, -1.95, 15.42], [-4.8, -6.98, 15.67], [-6.72, -0.68, 16.52], [-6.72, -5.22, 16.79], [-4.8, -3.47, 17.44], [-6.72, -9.08, 18.47], [-4.8, -10.83, 19.12], [-4.8, -6.29, 19.4], [-6.72, -1.37, 20.24], [-6.72, -7.56, 20.49], [-4.8, -3.66, 21.15], [-4.8, -9.85, 21.39], [-6.72, -4.93, 22.24], [-6.72, -0.39, 22.51], [-4.8, -2.14, 23.16], [-6.92, -8.14, 23.98], [-4.83, -5.2, 25.32], [-4.85, -10.53, 25.29], [-5.66, -3.19, 26.71], [-6.86, -9.2, 26.21], [-3.73, -1.77, 26.67], [-5.18, -6.88, 27.11], [-9.36, -9.93, 29.43], [-7.32, -5.61, 28.71], [-3.68, -1.6, 29.41], [-14.4, -9.14, 7.02], [-12.48, -10.79, 7.71], [-12.48, -6.27, 7.76], [-2.88, -1.45, 8.84], [-2.89, -7.39, 8.95], [-12.48, -3.62, 9.7], [-12.48, -9.91, 9.98], [-2.88, -4.97, 10.73], [-2.89, -0.42, 11.07], [-0.97, -2.2, 11.75], [-2.88, -7.75, 12.75], [-12.48, -6.0, 13.4], [-12.48, -10.54, 13.67], [-2.88, -4.24, 14.52], [-14.4, -9.27, 14.77], [-0.96, -1.95, 15.42], [-12.48, -6.98, 15.67], [-2.88, -0.68, 16.52], [-2.88, -5.22, 16.79], [-12.48, -3.47, 17.44], [-14.4, -9.08, 18.47], [-12.48, -10.83, 19.12], [-12.48, -6.29, 19.4], [-2.88, -1.37, 20.24], [-2.88, -7.56, 20.49], [-12.48, -3.66, 21.15], [-12.48, -9.85, 21.39], [-2.88, -4.93, 22.24], [-2.88, -0.39, 22.51], [-0.96, -2.14, 23.16], [-3.19, -7.51, 24.17], [-12.72, -6.07, 24.71], [-12.93, -10.29, 25.11], [-2.58, -4.38, 25.9], [-3.28, -8.79, 26.29], [-11.56, -1.94, 26.35], [-12.48, -7.17, 26.96], [-5.83, -9.63, 29.09], [-2.74, -5.15, 29.17], [-11.89, -1.62, 29.01], [-11.08, -7.1, 42.98], [-8.33, -5.1, 42.98], [-13.56, -6.78, 43.38], [-3.93, -8.22, 43.38], [-10.66, -4.7, 42.12], [-13.54, -8.9, 41.63], [-8.75, -3.29, 40.87], [-12.59, -6.1, 40.87], [-9.7, -6.1, 40.09], [-2.99, -7.5, 39.68], [-14.87, -9.86, 38.47], [-12.22, -7.95, 38.48], [-9.7, -3.99, 38.47], [-11.63, -5.4, 38.48], [-2.99, -7.5, 37.26], [-9.71, -6.1, 36.82], [-12.59, -6.1, 36.07], [-8.75, -3.29, 36.07], [-13.55, -8.91, 35.34], [-10.68, -4.69, 34.9], [-11.02, -7.06, 33.74], [-8.39, -5.16, 33.75], [-13.54, -6.76, 33.69], [-3.95, -8.21, 33.67], [-10.67, -4.72, 32.52], [-13.53, -8.87, 32.11], [-8.81, -3.41, 31.15], [-12.55, -6.16, 31.32], [-9.65, -6.15, 30.78], [-2.93, -7.61, 30.07], [-1.48, -4.29, 42.98], [-10.25, -2.29, 42.98], [-3.97, -3.98, 43.38], [-5.85, -5.41, 43.38], [-1.07, -1.89, 42.12], [-3.95, -6.1, 41.63], [-10.66, -0.49, 40.87], [-2.99, -3.3, 40.87], [-11.62, -3.29, 40.09], [-4.91, -4.7, 39.68], [-5.27, -7.06, 38.47], [-2.63, -5.14, 38.48], [-11.62, -1.19, 38.47], [-2.03, -2.59, 38.48], [-4.91, -4.7, 37.26], [-11.63, -3.29, 36.82], [-2.99, -3.29, 36.07], [-10.66, -0.49, 36.07], [-3.94, -6.09, 35.35], [-1.07, -1.88, 34.87], [-12.95, -4.23, 33.7], [-10.32, -2.34, 33.66], [-3.93, -3.98, 33.68], [-5.86, -5.42, 33.72], [-1.07, -1.86, 32.46], [-3.96, -6.09, 32.04], [-10.62, -0.56, 30.98], [-3.13, -3.2, 31.25], [-11.76, -3.38, 30.65], [-5.19, -4.63, 30.12], [-9.16, -9.9, 42.98], [-6.41, -7.9, 42.98], [-11.64, -9.59, 43.38], [-13.52, -11.02, 43.38], [-8.75, -7.5, 42.12], [-7.79, -0.49, 41.63], [-6.83, -6.1, 40.87], [-10.67, -8.91, 40.87], [-7.78, -8.9, 40.09], [-12.59, -10.31, 39.68], [-9.11, -1.45, 38.47], [-10.3, -10.75, 38.48], [-7.78, -6.8, 38.47], [-9.71, -8.2, 38.48], [-12.58, -10.31, 37.26], [-7.79, -8.9, 36.82], [-10.67, -8.9, 36.07], [-6.83, -6.1, 36.07], [-7.81, -0.5, 35.35], [-8.74, -7.51, 34.92], [-9.1, -9.87, 33.73], [-6.44, -7.96, 33.75], [-11.62, -9.61, 33.68], [-13.58, -11.03, 33.64], [-8.7, -7.56, 32.55], [-7.84, -0.54, 32.16], [-6.82, -6.14, 31.38], [-10.56, -8.88, 31.28], [-7.56, -8.76, 30.61], [-12.35, -10.24, 30.22], [-3.4, -1.49, 42.98], [-4.49, -10.71, 42.98], [-5.89, -1.17, 43.38], [-7.77, -2.61, 43.38], [-6.83, -10.31, 42.12], [-5.87, -3.29, 41.63], [-4.91, -8.9, 40.87], [-4.91, -0.49, 40.87], [-2.03, -0.49, 40.09], [-6.83, -1.89, 39.68], [-7.19, -4.25, 38.47], [-4.55, -2.34, 38.48], [-5.86, -9.6, 38.47], [-7.79, -11.01, 38.48], [-6.83, -1.89, 37.26], [-2.03, -0.49, 36.82], [-4.91, -0.49, 36.07], [-4.91, -8.9, 36.07], [-5.86, -3.29, 35.35], [-6.81, -10.31, 34.88], [-3.36, -1.43, 33.68], [-4.55, -10.75, 33.66], [-5.87, -1.17, 33.67], [-7.82, -2.63, 33.68], [-6.84, -10.29, 32.45], [-5.89, -3.3, 32.17], [-4.83, -8.87, 31.24], [-4.96, -0.44, 31.15], [-1.91, -0.4, 30.56], [-6.83, -1.89, 30.19]], "relaxed_positions_A": [[-10.57, -9.14, 7.02], [-8.65, -10.79, 7.71], [-8.65, -6.27, 7.76], [-10.56, -1.45, 8.84], [-10.56, -7.39, 8.95], [-8.64, -3.62, 9.7], [-8.64, -9.91, 9.98], [-10.56, -4.97, 10.73], [-10.57, -0.42, 11.07], [-8.64, -2.2, 11.75], [-10.56, -7.75, 12.75], [-8.64, -6.0, 13.4], [-8.64, -10.54, 13.67], [-10.56, -4.24, 14.52], [-10.56, -9.27, 14.77], [-8.64, -1.95, 15.42], [-8.64, -6.98, 15.67], [-10.56, -0.68, 16.52], [-10.56, -5.22, 16.79], [-8.64, -3.47, 17.44], [-10.56, -9.08, 18.47], [-8.64, -10.83, 19.12], [-8.64, -6.29, 19.4], [-10.56, -1.37, 20.24], [-10.56, -7.56, 20.49], [-8.64, -3.66, 21.15], [-8.64, -9.85, 21.39], [-10.56, -4.93, 22.24], [-10.56, -0.39, 22.51], [-8.64, -2.14, 23.16], [-10.61, -8.24, 24.04], [-8.78, -6.61, 24.56], [-8.69, -11.02, 25.57], [-10.48, -4.21, 26.46], [-10.85, -9.11, 26.37], [-8.88, -1.02, 26.62], [-8.91, -7.41, 26.87], [-13.57, -10.72, 28.61], [-10.99, -5.23, 28.72], [-8.2, -2.78, 28.9], [-6.73, -9.14, 7.02], [-4.81, -10.79, 7.71], [-4.81, -6.27, 7.76], [-6.72, -1.45, 8.84], [-6.73, -7.39, 8.95], [-4.8, -3.62, 9.7], [-4.8, -9.91, 9.98], [-6.72, -4.97, 10.73], [-6.73, -0.42, 11.07], [-4.8, -2.2, 11.75], [-6.72, -7.75, 12.75], [-4.8, -6.0, 13.4], [-4.8, -10.54, 13.67], [-6.72, -4.24, 14.52], [-6.72, -9.27, 14.77], [-4.8, -1.95, 15.42], [-4.8, -6.98, 15.67], [-6.72, -0.68, 16.52], [-6.72, -5.22, 16.79], [-4.8, -3.47, 17.44], [-6.72, -9.08, 18.47], [-4.8, -10.83, 19.12], [-4.8, -6.29, 19.4], [-6.72, -1.37, 20.24], [-6.72, -7.56, 20.49], [-4.8, -3.66, 21.15], [-4.8, -9.85, 21.39], [-6.72, -4.93, 22.24], [-6.72, -0.39, 22.51], [-4.8, -2.14, 23.16], [-6.93, -8.11, 23.96], [-4.83, -5.26, 25.28], [-4.87, -10.52, 25.22], [-5.71, -3.24, 26.68], [-6.86, -9.22, 26.17], [-3.8, -1.79, 26.62], [-5.17, -6.94, 27.05], [-9.37, -9.91, 29.4], [-7.5, -5.52, 28.77], [-3.69, -1.6, 29.38], [-14.4, -9.14, 7.02], [-12.48, -10.79, 7.71], [-12.48, -6.27, 7.76], [-2.88, -1.45, 8.84], [-2.89, -7.39, 8.95], [-12.48, -3.62, 9.7], [-12.48, -9.91, 9.98], [-2.88, -4.97, 10.73], [-2.89, -0.42, 11.07], [-0.97, -2.2, 11.75], [-2.88, -7.75, 12.75], [-12.48, -6.0, 13.4], [-12.48, -10.54, 13.67], [-2.88, -4.24, 14.52], [-14.4, -9.27, 14.77], [-0.96, -1.95, 15.42], [-12.48, -6.98, 15.67], [-2.88, -0.68, 16.52], [-2.88, -5.22, 16.79], [-12.48, -3.47, 17.44], [-14.4, -9.08, 18.47], [-12.48, -10.83, 19.12], [-12.48, -6.29, 19.4], [-2.88, -1.37, 20.24], [-2.88, -7.56, 20.49], [-12.48, -3.66, 21.15], [-12.48, -9.85, 21.39], [-2.88, -4.93, 22.24], [-2.88, -0.39, 22.51], [-0.96, -2.14, 23.16], [-3.16, -7.5, 24.14], [-12.7, -6.07, 24.73], [-12.93, -10.33, 25.07], [-2.61, -4.39, 25.9], [-3.33, -8.8, 26.26], [-11.59, -2.0, 26.37], [-12.48, -7.23, 26.95], [-5.84, -9.61, 29.15], [-2.79, -5.17, 29.16], [-11.89, -1.61, 29.05], [-11.06, -7.09, 43.05], [-8.3, -5.09, 43.05], [-13.54, -6.78, 43.45], [-3.9, -8.21, 43.45], [-10.64, -4.69, 42.2], [-13.52, -8.9, 41.7], [-8.72, -3.29, 40.94], [-12.56, -6.1, 40.95], [-9.68, -6.09, 40.16], [-2.96, -7.5, 39.76], [-14.84, -9.86, 38.55], [-12.2, -7.94, 38.55], [-9.68, -3.99, 38.55], [-11.6, -5.39, 38.55], [-2.96, -7.5, 37.33], [-9.68, -6.09, 36.89], [-12.56, -6.09, 36.14], [-8.72, -3.29, 36.14], [-13.53, -8.91, 35.4], [-10.65, -4.68, 34.96], [-11.0, -7.06, 33.82], [-8.36, -5.15, 33.81], [-13.51, -6.77, 33.74], [-3.92, -8.21, 33.71], [-10.66, -4.7, 32.57], [-13.48, -8.87, 32.16], [-8.81, -3.38, 31.19], [-12.54, -6.14, 31.36], [-9.65, -6.13, 30.85], [-2.89, -7.6, 30.12], [-1.46, -4.29, 43.05], [-10.22, -2.29, 43.05], [-3.94, -3.97, 43.45], [-5.82, -5.41, 43.45], [-1.04, -1.89, 42.2], [-3.92, -6.09, 41.7], [-10.64, -0.48, 40.94], [-2.96, -3.29, 40.95], [-11.6, -3.29, 40.16], [-4.88, -4.69, 39.76], [-5.25, -7.05, 38.55], [-2.6, -5.14, 38.55], [-11.6, -1.18, 38.55], [-2.01, -2.59, 38.55], [-4.88, -4.69, 37.33], [-11.6, -3.29, 36.89], [-2.96, -3.29, 36.14], [-10.64, -0.48, 36.14], [-3.91, -6.09, 35.4], [-1.05, -1.88, 34.93], [-12.94, -4.24, 33.76], [-10.3, -2.34, 33.73], [-3.91, -3.98, 33.72], [-5.84, -5.41, 33.76], [-1.06, -1.86, 32.5], [-3.94, -6.09, 32.1], [-10.6, -0.58, 30.95], [-3.13, -3.19, 31.23], [-11.72, -3.35, 30.69], [-5.21, -4.63, 30.17], [-9.14, -9.9, 43.05], [-6.38, -7.9, 43.05], [-11.62, -9.58, 43.45], [-13.5, -11.02, 43.45], [-8.72, -7.5, 42.2], [-7.76, -0.48, 41.7], [-6.8, -6.09, 40.94], [-10.64, -8.9, 40.95], [-7.76, -8.9, 40.16], [-12.56, -10.3, 39.76], [-9.08, -1.44, 38.55], [-10.28, -10.75, 38.55], [-7.76, -6.79, 38.55], [-9.68, -8.2, 38.55], [-12.56, -10.3, 37.33], [-7.76, -8.9, 36.89], [-10.64, -8.9, 36.14], [-6.8, -6.09, 36.14], [-7.78, -0.49, 35.4], [-8.71, -7.51, 34.97], [-9.08, -9.87, 33.78], [-6.41, -7.95, 33.8], [-11.59, -9.59, 33.74], [-13.56, -11.03, 33.68], [-8.71, -7.55, 32.6], [-7.79, -0.5, 32.22], [-6.82, -6.17, 31.41], [-10.56, -8.88, 31.3], [-7.59, -8.83, 30.71], [-12.32, -10.27, 30.25], [-3.38, -1.48, 43.05], [-4.46, -10.7, 43.05], [-5.86, -1.17, 43.45], [-7.74, -2.6, 43.45], [-6.8, -10.3, 42.2], [-5.84, -3.29, 41.7], [-4.88, -8.9, 40.94], [-4.88, -0.49, 40.95], [-2.0, -0.48, 40.16], [-6.8, -1.89, 39.76], [-7.16, -4.25, 38.55], [-4.52, -2.33, 38.55], [-5.84, -9.6, 38.55], [-7.76, -11.0, 38.55], [-6.8, -1.89, 37.33], [-2.0, -0.48, 36.89], [-4.88, -0.48, 36.14], [-4.88, -8.9, 36.14], [-5.84, -3.28, 35.4], [-6.79, -10.31, 34.94], [-3.34, -1.43, 33.75], [-4.52, -10.75, 33.73], [-5.84, -1.16, 33.73], [-7.81, -2.62, 33.73], [-6.8, -10.31, 32.53], [-5.87, -3.27, 32.22], [-4.79, -8.88, 31.26], [-4.95, -0.43, 31.15], [-1.94, -0.41, 30.62], [-6.85, -1.84, 30.25]], "largest_force_eV_per_A": 0.078}, "notes_on_the_results": {"warnings": ["The joined cell has rearranged, moving an atom of S in Sb₂S₃ by 2.7 Å, and another search could end elsewhere.", "The crystals have begun to react or mix, and the values include that. These atoms have lost at least half of their shortest bonds to their own crystal, and are bonded to the other: 2 Sb of Sb₂S₃ (from S to Nb), 4 S of Sb₂S₃ (from Sb to Nb) and 1 Sb of Sb₂S₃ (from S to Si)."]}, "run_times": ["structure search with the learned potential PET-MAD and D3 (240 atoms): 618 s on 16 vCPUs (Intel Xeon).", "r²SCAN+rVV10 potentials and edges of a bulk crystal in our DFT code (20 atoms): 6 s on 16 vCPUs (AMD EPYC).", "HSE06 band edges of a bulk crystal in our DFT code (20 atoms): 18 s on 16 vCPUs (AMD EPYC).", "r²SCAN+rVV10 relaxation of a slab in our DFT code, 5 runs (120 to 240 atoms): 112 to 1,381 s each on 16 vCPUs (AMD EPYC, Intel Xeon).", "r²SCAN+rVV10 single point of a slab in our DFT code, 2 runs (240 atoms): 868 to 1,380 s each on 60 vCPUs (Intel Xeon).", "r²SCAN+rVV10 single point of a slab in our DFT code, 3 runs (120 atoms): 115 to 251 s each on 16 vCPUs (Intel Xeon)."]}